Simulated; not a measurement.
{"series": "Diffusion of La along grain boundaries of Rh (fcc)", "what_changes": "the boundary", "about": "These values are gathered from the members' own records, and the series may have further members that aren't given here. A pair of members is compared in the methods that have both. The methods disagree on it if two put it in opposite orders, each by more than any stated margin, and it's otherwise too close to tell if one is within that margin. Signs are counted likewise. A percentage is null where the mean size is within the margin. Agreement between methods doesn't show that they're right.", "quantities": [{"quantity": "activation energy in the easiest direction, in eV", "methods_and_checks": ["r²SCAN forms and saddles in the DFT code, from a learned potential's search, with the other methods as single points on those structures, scaled to their own lattices. They're at 0 K, with one defect in a small periodic cell. Each activation energy counts from the lowest state in its own cell, so a boundary that binds the mover can have a higher one than the crystal and still carry more. H, B, C, N and O were made to travel only as interstitials. This sort missed its lab check, of activation energies in metals. Differences between guests in one metal were off by 0.41 eV, or 148% of their measured size. Differences between metals' self-diffusion were off by 0.50 eV, or 54% of their measured size. Most guests' measurements are of the triple product, which includes segregation, and were compared with the route's top over the guest in the perfect crystal. The median of three of our higher-energy boundaries stood for a polycrystal. Each was taken in its easiest direction, though a real polycrystal needs the harder ones too."], "members": [{"member": "Σ11 (113)[1-10] symmetric tilt boundary", "r²SCAN": 3.14, "PBEsol": 3.18, "RPBE": 2.91}, {"member": "Σ5 (210)[001] symmetric tilt boundary", "note": "For La as an interstitial, or on a site beside an interstitial Rh atom, at the boundary: in this narrow cell it can travel through its periodic image, by a closed row of displaced atoms or by leaving a part of itself behind, which is no lone defect's route. Such forms, and the hops whose proposed paths do so, were set aside. ", "r²SCAN": 3.36, "PBEsol": 3.45, "RPBE": 3.06}, {"member": "Σ5 (310)[001] symmetric tilt boundary", "note": "For La in place of Rh, with one Rh vacancy, at the boundary: its highest hop along [001] moves 5 atoms at once, by 8.5 Å in all, in a cell only 9.7 Å wide, so its barrier may depend on that width.", "r²SCAN": 2.72, "PBEsol": 2.95, "RPBE": 2.52}], "agreement": {"margin": 0.05, "all methods": {"on_each_member's_sign": {"agree": 3, "disagree": 0}, "on_each_pair's_order": {"agree": 3, "disagree": 0}}, "PBEsol against r²SCAN": {"on_each_member's_sign": {"agree": 3, "disagree": 0}, "on_each_pair's_order": {"agree": 3, "disagree": 0}, "mean_difference": 0.12, "mean_absolute_difference_as_percent_of_the_mean_size": 3.9, "mean_absolute_difference_in_changes_between_members_as_percent_of_their_mean_size": 29.7}, "RPBE against r²SCAN": {"on_each_member's_sign": {"agree": 3, "disagree": 0}, "on_each_pair's_order": {"agree": 3, "disagree": 0}, "mean_difference": -0.243, "mean_absolute_difference_as_percent_of_the_mean_size": 7.9, "mean_absolute_difference_in_changes_between_members_as_percent_of_their_mean_size": 15.6}}}, {"quantity": "segregation energy of the lowest state, in eV (negative where it's bound)", "methods_and_checks": ["r²SCAN forms and saddles in the DFT code, from a learned potential's search, with the other methods as single points on those structures, scaled to their own lattices. They're at 0 K, with one defect in a small periodic cell. Each activation energy counts from the lowest state in its own cell, so a boundary that binds the mover can have a higher one than the crystal and still carry more. H, B, C, N and O were made to travel only as interstitials. This sort missed its lab check, of activation energies in metals. Differences between guests in one metal were off by 0.41 eV, or 148% of their measured size. Differences between metals' self-diffusion were off by 0.50 eV, or 54% of their measured size. Most guests' measurements are of the triple product, which includes segregation, and were compared with the route's top over the guest in the perfect crystal. The median of three of our higher-energy boundaries stood for a polycrystal. Each was taken in its easiest direction, though a real polycrystal needs the harder ones too."], "members": [{"member": "Σ11 (113)[1-10] symmetric tilt boundary", "r²SCAN": -1.76, "PBEsol": -1.56, "RPBE": -1.59}, {"member": "Σ5 (210)[001] symmetric tilt boundary", "note": "For La as an interstitial, or on a site beside an interstitial Rh atom, at the boundary: in this narrow cell it can travel through its periodic image, by a closed row of displaced atoms or by leaving a part of itself behind, which is no lone defect's route. Such forms, and the hops whose proposed paths do so, were set aside. ", "r²SCAN": -3.39, "PBEsol": -3.31, "RPBE": -3.11}, {"member": "Σ5 (310)[001] symmetric tilt boundary", "note": "For La in place of Rh, with one Rh vacancy, at the boundary: its highest hop along [001] moves 5 atoms at once, by 8.5 Å in all, in a cell only 9.7 Å wide, so its barrier may depend on that width.", "r²SCAN": -2.58, "PBEsol": -2.6, "RPBE": -2.38}], "agreement": {"margin": 0.05, "all methods": {"on_each_member's_sign": {"agree": 3, "disagree": 0}, "on_each_pair's_order": {"agree": 3, "disagree": 0}}, "PBEsol against r²SCAN": {"on_each_member's_sign": {"agree": 3, "disagree": 0}, "on_each_pair's_order": {"agree": 3, "disagree": 0}, "mean_difference": 0.0867, "mean_absolute_difference_as_percent_of_the_mean_size": 3.9, "mean_absolute_difference_in_changes_between_members_as_percent_of_their_mean_size": 13.5}, "RPBE against r²SCAN": {"on_each_member's_sign": {"agree": 3, "disagree": 0}, "on_each_pair's_order": {"agree": 3, "disagree": 0}, "mean_difference": 0.217, "mean_absolute_difference_as_percent_of_the_mean_size": 8.4, "mean_absolute_difference_in_changes_between_members_as_percent_of_their_mean_size": 6.7}}}, {"quantity": "activation energy in the easiest direction less the perfect crystal's, in eV", "methods_and_checks": ["r²SCAN forms and saddles in the DFT code, from a learned potential's search, with the other methods as single points on those structures, scaled to their own lattices. They're at 0 K, with one defect in a small periodic cell. Each activation energy counts from the lowest state in its own cell, so a boundary that binds the mover can have a higher one than the crystal and still carry more. H, B, C, N and O were made to travel only as interstitials. This sort missed its lab check, of activation energies in metals. Differences between guests in one metal were off by 0.41 eV, or 148% of their measured size. Differences between metals' self-diffusion were off by 0.50 eV, or 54% of their measured size. Most guests' measurements are of the triple product, which includes segregation, and were compared with the route's top over the guest in the perfect crystal. The median of three of our higher-energy boundaries stood for a polycrystal. Each was taken in its easiest direction, though a real polycrystal needs the harder ones too."], "members": [{"member": "Σ11 (113)[1-10] symmetric tilt boundary", "r²SCAN": 0.44, "PBEsol": 0.12, "RPBE": 0.38}, {"member": "Σ5 (210)[001] symmetric tilt boundary", "note": "For La as an interstitial, or on a site beside an interstitial Rh atom, at the boundary: in this narrow cell it can travel through its periodic image, by a closed row of displaced atoms or by leaving a part of itself behind, which is no lone defect's route. Such forms, and the hops whose proposed paths do so, were set aside. ", "r²SCAN": 0.66, "PBEsol": 0.4, "RPBE": 0.53}, {"member": "Σ5 (310)[001] symmetric tilt boundary", "note": "For La in place of Rh, with one Rh vacancy, at the boundary: its highest hop along [001] moves 5 atoms at once, by 8.5 Å in all, in a cell only 9.7 Å wide, so its barrier may depend on that width.", "r²SCAN": 0.02, "PBEsol": -0.1, "RPBE": -0.01}], "agreement": {"margin": 0.05, "all methods": {"on_each_member's_sign": {"agree": 2, "disagree": 0, "too_close_to_tell": 1}, "on_each_pair's_order": {"agree": 3, "disagree": 0}}, "PBEsol against r²SCAN": {"on_each_member's_sign": {"agree": 2, "disagree": 0, "too_close_to_tell": 1}, "on_each_pair's_order": {"agree": 3, "disagree": 0}, "mean_difference": -0.233, "mean_absolute_difference_as_percent_of_the_mean_size": 62.5, "mean_absolute_difference_in_changes_between_members_as_percent_of_their_mean_size": 31.2}, "RPBE against r²SCAN": {"on_each_member's_sign": {"agree": 2, "disagree": 0, "too_close_to_tell": 1}, "on_each_pair's_order": {"agree": 3, "disagree": 0}, "mean_difference": -0.0733, "mean_absolute_difference_as_percent_of_the_mean_size": 19.6, "mean_absolute_difference_in_changes_between_members_as_percent_of_their_mean_size": 15.6}}}, {"quantity": "activation energy of that mover's dilute flux in the easiest direction less the perfect crystal's, in eV (with the segregation energy counted)", "methods_and_checks": ["r²SCAN forms and saddles in the DFT code, from a learned potential's search, with the other methods as single points on those structures, scaled to their own lattices. They're at 0 K, with one defect in a small periodic cell. Each activation energy counts from the lowest state in its own cell, so a boundary that binds the mover can have a higher one than the crystal and still carry more. H, B, C, N and O were made to travel only as interstitials. This sort missed its lab check, of activation energies in metals. Differences between guests in one metal were off by 0.41 eV, or 148% of their measured size. Differences between metals' self-diffusion were off by 0.50 eV, or 54% of their measured size. Most guests' measurements are of the triple product, which includes segregation, and were compared with the route's top over the guest in the perfect crystal. The median of three of our higher-energy boundaries stood for a polycrystal. Each was taken in its easiest direction, though a real polycrystal needs the harder ones too."], "members": [{"member": "Σ11 (113)[1-10] symmetric tilt boundary", "r²SCAN": -1.31, "PBEsol": -1.44, "RPBE": -1.21}, {"member": "Σ5 (210)[001] symmetric tilt boundary", "note": "For La as an interstitial, or on a site beside an interstitial Rh atom, at the boundary: in this narrow cell it can travel through its periodic image, by a closed row of displaced atoms or by leaving a part of itself behind, which is no lone defect's route. Such forms, and the hops whose proposed paths do so, were set aside. ", "r²SCAN": -2.73, "PBEsol": -2.92, "RPBE": -2.58}, {"member": "Σ5 (310)[001] symmetric tilt boundary", "note": "For La in place of Rh, with one Rh vacancy, at the boundary: its highest hop along [001] moves 5 atoms at once, by 8.5 Å in all, in a cell only 9.7 Å wide, so its barrier may depend on that width.", "r²SCAN": -2.56, "PBEsol": -2.7, "RPBE": -2.39}], "agreement": {"margin": 0.05, "all methods": {"on_each_member's_sign": {"agree": 3, "disagree": 0}, "on_each_pair's_order": {"agree": 3, "disagree": 0}}, "PBEsol against r²SCAN": {"on_each_member's_sign": {"agree": 3, "disagree": 0}, "on_each_pair's_order": {"agree": 3, "disagree": 0}, "mean_difference": -0.153, "mean_absolute_difference_as_percent_of_the_mean_size": 7.0, "mean_absolute_difference_in_changes_between_members_as_percent_of_their_mean_size": 4.2}, "RPBE against r²SCAN": {"on_each_member's_sign": {"agree": 3, "disagree": 0}, "on_each_pair's_order": {"agree": 3, "disagree": 0}, "mean_difference": 0.14, "mean_absolute_difference_as_percent_of_the_mean_size": 6.4, "mean_absolute_difference_in_changes_between_members_as_percent_of_their_mean_size": 4.9}}}]}